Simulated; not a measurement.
{"material": "amorphous Sb₂₅As₁₄Ge₁₂S₂₉.₉Te₁₉.₁", "family": "chalcogenide glasses", "design": {"Ge": 12, "As": 14, "Sb": 25, "Si": 0, "Ga": 0, "chalcogens": {"S": 61, "Te": 39}}, "nominal_atomic_percent": {"Sb": 25, "As": 14, "Ge": 12, "S": 29.89, "Te": 19.11}, "method": "One small cell of this glass, which a learned potential quenched from the melt. r²SCAN-D3 in the DFT code relaxed the atoms without spin, in a cell whose volume the potential had set, and HSE06 was run on the result. A gap lies between a cell's highest filled and lowest empty levels at Γ. The gap without tail states leaves about four orbitals per hundred atoms out of each band. The formation energy is from the elements' crystals, with no correction. The quench is many orders of magnitude faster than any real melt's, and the glass has no hydrogen or pores, so a deposited film may be denser or lighter. This composition may crystallise or unmix when it is really melted. In tests r²SCAN-D3 lowered the potential's resting cells by 20 to 75 meV/atom, so the potential's structures are approximate.", "check_against_measurements": "None of these values has been checked against measurements.", "atoms_in_the_cell": {"As": 11, "Ge": 10, "S": 24, "Sb": 19, "Te": 15}, "shows_crystalline_order": false, "formation_energy_ev_per_atom": -0.063, "r2scan_gap_ev": 0.573, "r2scan_gap_without_tail_states_ev": 1.141, "hse06_gap_ev": 0.876, "hse06_gap_without_tail_states_ev": 1.517, "relaxation": {"converged": true, "steps": 21, "energy_change_ev": -2.169, "largest_force_left_ev_per_angstrom": 0.052}, "structure_from_the_learned_potential": {"cubic_cell_side_angstrom": 13.299, "positions_angstrom": {"As": [[10.939, 1.855, 2.869], [10.069, 10.253, 7.086], [9.668, 9.121, 4.894], [13.25, 10.844, 5.095], [13.067, 12.215, 2.125], [1.666, 0.429, 1.669], [12.914, 3.309, 2.439], [1.245, 1.872, 3.651], [3.117, 3.32, 2.897], [0.146, 1.982, 0.409], [11.557, 0.446, 0.954]], "Ge": [[9.033, 11.613, 10.857], [3.981, 1.559, 11.133], [2.787, 10.392, 0.771], [7.798, 11.192, 7.308], [4.671, 2.203, 4.451], [2.678, 5.183, 4.436], [2.041, 4.407, 11.333], [0.849, 10.227, 7.282], [12.165, 5.963, 12.059], [6.351, 5.28, 3.349]], "S": [[5.925, 11.725, 1.715], [3.124, 9.224, 10.419], [4.209, 12.996, 12.336], [9.397, 6.653, 10.397], [12.472, 13.258, 11.383], [5.143, 5.698, 1.499], [8.138, 6.633, 3.186], [5.909, 1.841, 10.007], [1.767, 8.118, 7.36], [9.556, 0.086, 9.589], [2.652, 11.523, 7.616], [11.408, 5.896, 7.517], [2.98, 5.649, 9.714], [8.833, 12.263, 12.989], [0.638, 3.047, 10.24], [4.331, 0.016, 4.586], [3.306, 8.198, 0.334], [6.029, 7.119, 8.938], [3.64, 3.314, 12.486], [1.753, 6.918, 3.381], [10.977, 2.84, 5.953], [2.512, 10.545, 3.06], [10.43, 9.921, 11.021], [1.027, 5.56, 12.926]], "Sb": [[5.747, 6.428, 11.264], [8.664, 6.26, 0.801], [5.302, 8.157, 1.685], [11.052, 12.326, 5.694], [12.357, 10.375, 9.438], [11.918, 13.236, 8.972], [1.018, 11.653, 11.268], [1.416, 7.56, 9.832], [9.285, 3.118, 1.093], [7.851, 1.174, 12.637], [10.889, 3.611, 8.284], [12.005, 4.984, 5.28], [8.389, 6.848, 8.167], [8.146, 4.661, 11.015], [4.035, 9.537, 8.139], [3.504, 8.539, 4.096], [5.451, 0.684, 0.924], [5.229, 0.527, 8.026], [6.65, 12.484, 3.996]], "Te": [[7.208, 8.54, 12.6], [0.04, 10.242, 0.286], [4.528, 3.056, 6.901], [11.286, 7.057, 1.065], [6.75, 10.918, 9.69], [7.844, 0.476, 6.66], [8.033, 3.969, 8.113], [6.288, 10.047, 5.458], [4.994, 6.01, 5.535], [1.219, 4.304, 6.38], [9.691, 11.307, 3.389], [12.222, 8.516, 4.521], [11.035, 3.406, 12.07], [2.098, 1.284, 9.333], [7.107, 2.767, 3.572]]}}, "structure_relaxed_by_dft": {"cubic_cell_side_angstrom": 13.299, "positions_angstrom": {"As": [[10.947, 1.579, 2.912], [10.25, 10.425, 6.874], [9.905, 9.371, 4.67], [0.044, 11.47, 5.119], [13.131, 12.228, 2.066], [1.69, 0.499, 1.648], [12.829, 3.179, 2.63], [1.241, 1.771, 3.766], [3.063, 3.278, 2.951], [0.054, 2.074, 0.399], [11.558, 0.365, 0.789]], "Ge": [[9.053, 11.366, 11.118], [3.99, 1.372, 10.962], [2.924, 10.771, 1.192], [7.97, 11.226, 7.274], [4.629, 2.34, 4.594], [2.723, 5.2, 4.46], [1.948, 4.23, 11.132], [0.662, 10.584, 7.496], [12.128, 5.804, 11.956], [6.469, 5.27, 3.311]], "S": [[5.666, 11.699, 1.898], [3.184, 9.003, 10.209], [4.107, 12.875, 12.258], [9.421, 6.375, 10.232], [12.921, 13.18, 11.587], [5.18, 5.775, 1.583], [8.355, 6.433, 3.123], [5.94, 1.628, 9.943], [1.355, 8.17, 7.335], [9.618, 13.215, 10.003], [2.817, 11.377, 7.325], [11.194, 6.711, 6.986], [2.849, 5.47, 9.525], [8.02, 11.918, 13.015], [0.576, 2.77, 10.129], [4.289, 0.167, 4.876], [3.537, 8.614, 0.533], [5.779, 6.866, 9.055], [3.565, 3.137, 12.25], [1.87, 6.93, 3.405], [10.917, 3.503, 5.685], [2.43, 10.586, 3.488], [10.595, 9.981, 11.73], [1.042, 5.4, 12.755]], "Sb": [[5.73, 6.217, 11.425], [8.773, 6.019, 0.674], [5.45, 8.291, 1.915], [11.005, 12.693, 5.65], [12.233, 10.056, 9.739], [11.945, 12.896, 9.372], [1.15, 11.243, 11.219], [1.383, 7.458, 9.824], [9.279, 2.821, 1.25], [7.73, 1.025, 12.757], [10.867, 4.499, 7.979], [12.206, 5.495, 4.989], [8.09, 7.15, 8.298], [8.029, 4.337, 10.731], [3.699, 9.148, 7.618], [3.513, 8.61, 4.292], [5.165, 0.631, 0.947], [5.158, 0.539, 7.742], [6.602, 12.616, 4.045]], "Te": [[7.34, 8.218, 12.616], [0.263, 10.178, 0.448], [4.701, 3.211, 7.024], [11.35, 6.898, 1.025], [7.18, 10.236, 9.561], [7.855, 0.53, 6.925], [8.031, 4.222, 7.774], [6.393, 10.156, 5.448], [5.152, 6.037, 5.439], [1.153, 4.434, 6.357], [9.701, 11.673, 3.339], [12.479, 9.148, 4.256], [10.915, 3.335, 12.198], [2.091, 1.126, 9.163], [7.06, 2.742, 3.615]]}}, "run_times": ["a learned potential's quench at 0.5 K/ps in LAMMPS, 4 melts to a run, 4 runs (399 to 401 atoms): 7,356 to 7,564 s each on 4 vCPUs (AMD EPYC).", "a learned potential's quench of 6 small cells in LAMMPS (77 atoms): 243 s on 4 vCPUs (AMD EPYC).", "r²SCAN-D3 relaxation, 6 runs (77 to 81 atoms): 142 to 279 s each on 16 vCPUs (AMD EPYC, Intel Xeon).", "r²SCAN-D3 single point, 6 runs (77 to 81 atoms): 8 to 13 s each on 16 vCPUs (AMD EPYC, Intel Xeon).", "HSE06 single point, 6 runs (77 to 81 atoms): 26 to 48 s each on 16 vCPUs (AMD EPYC, Intel Xeon)."]}